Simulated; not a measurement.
{"formula": "La6RhBr10", "space_group": "P-1", "property": "magnetic ground state among collinear orders", "method": {"name": "r²SCAN+rVV10", "program": "dft", "known_error": "On insulators without a U in our tests, it told rightly whether a magnet has a net moment or is an antiferromagnet in 124 of 135, missed measured ordered moments by 0.4 μB on average, and gave an order to 9 of 22 that really have none. Its competing phases and elements may have used any of our builds. Put on one zero, their energies agreed within 0.13 meV per atom in nine of ten, but about one magnetic run in fifty ended in another state."}, "notes": ["The moments are spins alone, and a site's is that within a sphere whose radius is about 0.4 of its atom's shortest bond.", "A label such as La1 counts that element's sites, in the structure's order."], "caution": "Some of these results are doubtful; see the notes after them.", "structure": {"cell": {"a": 7.725, "b": 9.482, "c": 9.574, "alpha": 111.07, "beta": 97.4, "gamma": 108.16}, "sites": [["La", "2i", 0.0157, 0.6951, 0.8957], ["La", "2i", 0.1354, 0.0498, 0.7473], ["La", "2i", 0.3871, 0.1595, 0.203], ["Rh", "1a", 0, 0, 0], ["Br", "2i", 0.098, 0.3748, 0.8323], ["Br", "2i", 0.1806, 0.7237, 0.6275], ["Br", "2i", 0.2646, 0.0673, 0.4546], ["Br", "2i", 0.3904, 0.4907, 0.2864], ["Br", "2i", 0.442, 0.8241, 0.0767]], "relaxed_in": "r²SCAN+rVV10", "starting_structure": "a guess, made by putting other elements into another crystal's structure, and relaxing or resizing it with learned potentials"}, "values": {"magnetic_order": "antiferromagnetic", "kind_of_order_is_decided_in_this_method": true, "net_moment_μB_per_formula_unit": 0.0, "site_moments_μB": {"La1": [0.05, -0.05], "La2": [0.05, -0.05], "La3": [0.05, -0.05], "Rh": [0.07, -0.07], "Br4": [0.01, -0.01]}, "list_of_orders": [{"order": "spins opposed in all of the La1–Rh pairs at 2.75 Å, all of the La2–La2 pairs at 4.56 Å, all of the La1–La3 pairs at 4.72 Å, none of the La1–La1 pairs at 4.75 Å, all of the La2–La3 pairs at 6.11 Å, none of the La1–La2 pairs at 6.16 Å and all at 6.24 Å", "energy_meV_per_magnetic_atom": -0.5}, {"order": "the ground state's order (spins opposed in all of the La1–Rh pairs at 2.75 Å, all of the La2–La2 pairs at 4.56 Å, all of the La1–La3 pairs at 4.72 Å, all of the La1–La1 pairs at 4.75 Å, all of the La2–La3 pairs at 6.11 Å, all of the La1–La2 pairs at 6.16 Å and all at 6.24 Å)", "energy_meV_per_magnetic_atom": -0.5}, {"order": "spins opposed in all of the La1–Rh pairs at 2.75 Å, all of the La2–La2 pairs at 4.56 Å, none of the La1–La3 pairs at 4.72 Å, all of the La1–La1 pairs at 4.75 Å, all of the La2–La3 pairs at 6.11 Å, all of the La1–La2 pairs at 6.16 Å and none at 6.24 Å", "energy_meV_per_magnetic_atom": -0.3}, {"order": "parallel spins", "energy_meV_per_magnetic_atom": 0}]}, "ground_state": {"method": "r²SCAN+rVV10", "program": "dft", "energy_above_hull_meV_per_atom": 38}, "notes_on_the_results": {"notes": ["By their coarse meshes of k-points, the list's energies can be several meV off.", "Spins are opposed in all of the La1–Rh pairs at 2.75 Å and in all of the La2–Rh pairs at 2.89 Å. The pairs that Br bridges at over 140° are La–Br–La at 6.11 to 6.24 Å (167 to 179°), all opposed. Each spin is spread over several atoms or lies between them. The spin density's absolute value adds up to 1.34 μB per formula unit, and the moments within atomic spheres, without their signs, to 0.40. The state that counts as parallel spins has a net moment of 1.00 μB per formula unit, though part of that state's own spin density is opposed, so that its absolute value adds up to 1.35.", "This is the lowest state found from 24 collinear starts. The list's distances and energies, per La or Rh atom, are from rougher runs with fewer k-points, on the structure relaxed from parallel spins. With the two compared states relaxed and with the full k-points, this state lies 0.3 meV per La or Rh atom below parallel spins. Most of the moment lies outside the spheres of the atoms that count as magnetic, so these energies aren't couplings between those atoms' spins. The list leaves out the starts that lost their opposed spins, or that were compared only on other k-points, and some higher states. On the structure relaxed from parallel spins, this order lies 0.3 meV per La or Rh atom below them with the full k-points, and 0.3 below them with a finer mesh.", "In r²SCAN+rVV10, a gap as narrow as this crystal's is often half the real one, or less.", "Another opposed order of its spins, which wasn't relaxed, may lie as low, and would have somewhat different moments and bands."]}}